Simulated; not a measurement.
{"formula": "CaYCu2", "space_group": "P4/mmm", "property": "orbital make-up of the electronic states", "method": {"name": "r²SCAN, with Löwdin's projections of the states", "program": "our DFT code", "known_error": "In our tests on 61 crystals, our DFT code and VASP agreed within 0.05 eV on a centre and 1 point on a share nine times in ten, but another choice of orbitals often changes a share by 10 to 60% of itself, and typically moves a centre by 0.1 eV, or by 0.3 for an early metal's d and 0.7 for a metal's p."}, "notes": ["Our DFT code projects the states on free atoms' orbitals, made orthogonal by Löwdin's method, and our own script averages over energy, so counts and shares are approximate.", "A shell's centre is the mean energy of the middle 80% of its filled states, over all its element's atoms, and its marks are the means around their 10% and 90% points. Its count includes its share of the bonds, so a formally empty shell has one too.", "Energies are from the Fermi level, and states are counted down to −12 eV, or −17 for Y 4d. A shell may have gaps between its marks, so its centre is a mean and needn't be a level. Weight in a distant band can pull a mark far out, and the centre too.", "Densities of states are of both spins, and are converged to about 5%, except beside narrow peaks and in dips. Those at the Fermi level are averaged over about 0.1 eV, so beside a steep edge they take in its tail.", "The rest of the states lies in shells that aren't named, such as most elements' outer s, or in no orbital, as between the atoms. Most metals' empty p shells aren't projected on, so their neighbours' counts and shares take in part of that weight.", "The empty d shell of Ca is projected on for the shares, and not for the counts.", "The d shells of Ca and Y are wide enough to take in part of the neighbours' states, so their weight in the filled states and at the Fermi level can be too high."], "values": {"filled_shells": {"Y 4d": {"electrons_per_atom": 2.5, "centre_eV": -1.96, "lower_mark_eV": -3.9, "upper_mark_eV": -0.2}, "Cu 3d": {"electrons_per_atom": 9.8, "centre_eV": -3.04, "lower_mark_eV": -3.4, "upper_mark_eV": -2.6}}, "states_at_the_fermi_level_per_eV_per_atom": 0.72, "mean_states_per_eV_per_atom_in_ranges_from_the_fermi_level": {"−1.5 to 0 eV": 0.47, "−0.3 to 0 eV": 0.7, "0 to 0.3 eV": 0.66, "0 to 1.5 eV": 0.64}, "shares_at_the_fermi_level_percent": {"Y 4d": 35, "Ca 3d": 22, "Cu 3d": 7, "the rest": 36}, "states_at_the_fermi_level_per_eV_per_atom_of_its_element": {"Ca 3d": 0.63, "Y 4d": 1.0, "Cu 3d": 0.098}}, "structure": {"cell": {"a": 3.5, "c": 7.056}, "sites": [["Ca", "1a", 0, 0, 0], ["Y", "1b", 0, 0, 0.5], ["Cu", "2h", 0.5, 0.5, 0.2827]], "relaxed_in": "r²SCAN", "starting_structure": "a guess, made by putting other elements into a known structure and scaling its cell"}, "ground_state": {"method": "r²SCAN", "program": "our DFT code", "energy_above_hull_meV_per_atom": 63, "magnetic_order": "none"}, "notes_on_the_results": {"notes": ["Within 1.5 eV of the Fermi level the density of states, per eV and atom and averaged over about 0.1 eV, is highest (1.05) at the upper end of that range. Within 1.5 eV of the Fermi level it is lowest (0.20) at −1.40 eV."]}, "run_times": {"this_property": ["Our DFT code, r²SCAN single point with density of states, 2 runs (4 atoms, 500 k-points, 3,610-point k-mesh for the density of states): 30 to 49 s each on 4 vCPUs (Intel Xeon).", "Of these, the runs added for the analysis of the shells (methods run: r²SCAN) used 3.3 vCPU-minutes.", "Of these, the runs added for the analysis of the Fermi level (methods run: r²SCAN) used 2.0 vCPU-minutes.", "A calculation may also rest on runs that weren't added for it."]}}